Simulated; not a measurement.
{"material": "Pnma Pd₃B(010) on P4₂/mnm TiO₂(110)", "family": "metals on semiconductors and insulators", "design": {"substrate": "TiO2", "film": "Pd3B", "fit": 1}, "method": "One abrupt interface between two stoichiometric slabs in vacuum, at 0 K, with the film strained to the substrate. Indices are on the axes of each space group's standard setting. Each crystal was relaxed beforehand in r²SCAN+rVV10 in VASP. The learned potential PET-MAD ranked its faces and endings, and with D3 chose the arrangement, and but for magnetic metals and some other magnets set the film's thinning and inner displacements and each slab's far face, which DFT holds as they are. r²SCAN+rVV10 in our DFT code (PAW, 480 eV, dipole correction) relaxed up to 6 Å on each side of the interface, and the same atoms of each slab alone, for up to three pairs of endings. The values are those of the pair with the highest work of separation less the cost of its two cuts, which is the potential's less what the bare slabs gain in DFT. Band edges are those of the unstrained bulk crystals in HSE06, plus any spin–orbit shift from r²SCAN in VASP, lined up by the atoms' potentials in each slab's middle, and followed to the interface along any field there.", "check_against_measurements": {"summary": "The barriers were compared with published measurements on 249 pairs, whatever face was measured and with a pair's two barriers related by its measured gap, and were 0.45 eV off for electrons and 0.53 for holes (root mean square), with the largest misses on wide gaps. Their differences between two substrates under one metal beat predicting none, though for electrons only narrowly without the gaps of over 5 eV, but those between two metals on one substrate didn't: they were 0.44 eV off against 0.38, though 70% of those measured at 0.2 eV or more had the right sign. The works were compared with those of 62 pairs, mostly from liquid drops on ceramics or glass and then raised by 28% (the median by which the solid metals' calculated surface energies exceed their liquids' measured surface tensions), and were 0.76 J/m² too high on average, most of all on nitrides, SiC and diamond, and their differences were worse than predicting none (1.04 against 0.54 J/m²). The dipole is unchecked. Where two metals' barriers were calculated to differ by 0.65 eV or more, the measured difference was typically a third of that, so a ranking of metals is the calculation's, and may not hold in real contacts. The 25 electron barriers that were calculated at 0.6 eV or less, with 1.5 eV or more for holes, were 0.5 eV too low on average. About a fifth of the library was added after this comparison: most of its magnets, ordered alloys and semimetals, every crystal of over 24 atoms, and those with Pr, Nd or a noble gas. Eleven electron barriers with those metals, seven of them Cr's, were then 0.77 eV off, or 0.43 without Cr on BN, which was 2.2 eV too low. Three more were stopped unfinished.", "properties": {"electron barrier": {"bar": "missed, with an error in a change of substrate of 0.63 eV, against a bar of 0.40 and 1.31 for predicting no change", "least_change_taken_as_resolved": "0.65 eV"}, "hole barrier": {"bar": "missed, with an error in a change of substrate of 0.80 eV, against a bar of 0.40 and 1.71 for predicting no change", "least_change_taken_as_resolved": "0.8 eV"}}, "failed": {"a barrier's change between two metals on one substrate": "an error of 0.44 eV, against a bar of 0.40 and 0.38 for predicting no change", "work of separation": "an error in a change of 1.04 J/m², against a bar of 0.45 and 0.54 for predicting no change"}}, "known_limit": "Against measurements of liquid metals on crystals with a gap, this method's works of separation did worse than predicting no change. They are those of ideal, clean faces, and can be many times the measured ones, above all on diamond, SiC and nitrides.", "warnings": ["Nothing tests how far the two crystals would react in time, or whether this interface could be grown. Other faces, endings or oxygen contents can give very different values."], "caution": "Some of these results are doubtful; see the notes after them.", "substrate": {"formula": "TiO2", "space_group": "P4_2/mnm", "lattice_lengths_A": [4.587, 4.587, 2.957], "face": "(110)", "cells_in_the_ending": 1, "outer_planes_before_relaxing": "O, Ti₂O₂ at 1.3 Å, O at 2.5 Å", "on_the_relaxed_bare_face": "each element's outermost atom lies at a depth of 0.0 Å for O and 1.1 Å for Ti", "hse06_gap_eV": 3.37, "r2scan_rvv10_gap_without_spin_orbit_coupling_eV": 2.21, "spin_orbit_coupling_included": false, "bare_ionisation_energy_eV": 8.06, "bare_electron_affinity_eV": 4.69}, "film": {"formula": "Pd3B", "space_group": "Pnma", "lattice_lengths_A": [5.474, 7.608, 4.852], "face": "(010)", "cells_in_the_ending": 1, "outer_planes_before_relaxing": "Pd₂, Pd₂B₂ at 1.4 Å, Pd₂ at 2.7 Å", "on_the_relaxed_bare_face": "each element's outermost atom lies at a depth of 0.0 Å for Pd and 1.3 Å for B", "note": "The lattice lengths are the unstrained crystal's, and the bare levels the strained film's.", "bare_work_function_eV": 4.37}, "fit": "3 cells of Pd₃B(010) on 4 of TiO₂(110), with [101] along [1-11], in 76.7 Å² and 240 atoms; the film is strained by −1.1% and −2.6% in the plane and +2.5% along its normal", "values": {"electron_barrier_eV": 0.5, "hole_barrier_eV": 2.87, "work_of_separation_J_per_m2": 1.0, "shortest_distance_across_A": 2.08, "interface_dipole_eV": -0.82}, "standard_errors": {"electron_barrier_eV": 0.2, "hole_barrier_eV": 0.2, "interface_dipole_eV": 0.2}, "definitions": {"electron_barrier_eV": "The substrate's conduction edge less the Fermi level.", "hole_barrier_eV": "The Fermi level less the substrate's valence edge.", "work_of_separation_J_per_m2": "The energy to part the interface into two relaxed slabs, with the film still strained.", "shortest_distance_across_A": "The shortest distance between an atom of the substrate and one of the film.", "interface_dipole_eV": "How far joining raises the film's levels against the substrate's, from where a common vacuum level puts them.", "standard_errors": "Rough allowances for tied endings, a field in a slab, charge in r²SCAN's bands or a semimetal's gap on the k-mesh. They aren't statistical, and leave out the method's own error."}, "search": ["the learned potential PET-MAD, with D3's dispersion, relaxed 32 placings, and has a work of separation of 1.28 J/m² for this one", "TiO₂ ends, before relaxing and in one cell of its face, in O, Ti₂O₂ at 1.3 Å, O at 2.5 Å", "Pd₃B ends, before relaxing and in one cell of its face, in Pd₂, Pd₂B₂ at 1.4 Å, Pd₂ at 2.7 Å"], "other_endings": [], "bonding": "shortest distance across 2.08 Å (Pd–O, the film's atom first); contacts within 1.17 times their covalent radii and 0.7 Å of both atoms' shortest: Pd–O 5.2 per nm² at 2.08–2.23 Å, Pd–Ti 2.6 per nm² at 3.19–3.42 Å", "structure": {"cell_A": [[2.957, 6.488, 0.0], [-8.872, 6.488, 0.0], [0.0, 0.0, 48.0]], "symbols": "O Ti Ti O O O O Ti Ti O O O O Ti Ti O O O O Ti Ti O O O O Ti Ti O O O O Ti Ti O O O O Ti Ti O O O O Ti Ti O O O O Ti Ti O O O O Ti Ti O O O O Ti Ti O O O O Ti Ti O O O O Ti Ti O O O O Ti Ti O O O O Ti Ti O O O O Ti Ti O O O O Ti Ti O O O O Ti Ti O O O O Ti Ti O O O O Ti Ti O O O O Ti Ti O O O O Ti Ti O O O O Ti Ti O O O O Ti Ti O O O Pd Pd Pd Pd B B Pd Pd Pd Pd Pd Pd B B Pd Pd Pd Pd Pd Pd B B Pd Pd Pd Pd Pd Pd B B Pd Pd Pd Pd Pd Pd B B Pd Pd Pd Pd Pd Pd B B Pd Pd Pd Pd Pd Pd B B Pd Pd Pd Pd Pd Pd B B Pd Pd Pd Pd Pd Pd B B Pd Pd Pd Pd Pd Pd B B Pd Pd Pd Pd Pd Pd B B Pd Pd Pd Pd Pd Pd B B Pd Pd", "substrate_atoms": 144, "positions_from_the_learned_potential_A": [[-5.9, 6.48, 6.62], [-5.91, 9.73, 8.08], [-4.42, 6.49, 7.69], [-4.43, 8.51, 7.75], [-4.43, 10.95, 7.76], [-5.91, 6.49, 9.16], [-5.91, 9.73, 9.88], [-5.9, 6.49, 11.01], [-4.44, 9.73, 11.23], [-4.44, 11.67, 11.12], [-4.44, 7.79, 11.12], [-5.91, 9.73, 12.41], [-5.91, 6.49, 13.11], [-5.91, 9.73, 14.38], [-4.44, 6.49, 14.38], [-4.44, 8.46, 14.38], [-4.44, 11.0, 14.38], [-5.91, 6.49, 15.65], [-5.91, 9.73, 16.36], [-5.91, 6.49, 17.63], [-4.44, 9.73, 17.63], [-4.44, 11.71, 17.63], [-4.44, 7.76, 17.63], [-5.91, 9.73, 18.9], [-5.91, 6.49, 19.6], [-5.91, 9.8, 20.88], [-4.44, 6.56, 20.78], [-4.44, 8.45, 20.86], [-4.43, 11.02, 20.9], [-5.91, 6.51, 22.15], [-5.9, 9.68, 22.81], [-5.93, 6.45, 23.95], [-4.43, 9.67, 24.2], [-4.44, 11.73, 24.22], [-4.45, 7.68, 24.36], [-5.93, 9.75, 25.32], [-2.95, 6.48, 6.62], [-2.95, 9.73, 8.08], [-1.46, 6.49, 7.69], [-1.47, 8.51, 7.75], [-4.43, 4.46, 7.76], [-2.96, 6.49, 9.16], [-2.96, 9.73, 9.88], [-2.95, 6.49, 11.01], [-1.48, 9.73, 11.23], [-4.44, 5.19, 11.12], [-1.48, 7.79, 11.12], [-2.96, 9.73, 12.41], [-2.96, 6.49, 13.11], [-2.96, 9.73, 14.38], [-1.48, 6.49, 14.38], [-1.48, 8.46, 14.38], [-4.44, 4.51, 14.38], [-2.96, 6.49, 15.65], [-2.96, 9.73, 16.36], [-2.96, 6.49, 17.63], [-1.48, 9.73, 17.63], [-4.44, 5.22, 17.63], [-1.48, 7.76, 17.63], [-2.96, 9.73, 18.9], [-2.96, 6.49, 19.6], [-2.96, 9.78, 20.9], [-1.49, 6.56, 20.78], [-1.48, 8.45, 20.86], [-4.44, 4.54, 20.9], [-2.96, 6.52, 22.16], [-2.95, 9.66, 22.85], [-2.96, 6.46, 23.98], [-1.49, 9.7, 24.25], [-4.43, 5.23, 24.23], [-1.48, 7.68, 24.4], [-2.97, 9.78, 25.38], [-8.86, 6.48, 6.62], [0.0, 3.24, 8.08], [-7.38, 6.49, 7.69], [-7.39, 8.51, 7.75], [1.48, 4.46, 7.76], [0.0, 0.0, 9.16], [0.0, 3.24, 9.88], [-8.86, 6.49, 11.01], [1.48, 3.24, 11.23], [1.48, 5.19, 11.12], [-7.39, 7.79, 11.12], [-0.0, 3.24, 12.41], [0.0, 0.0, 13.11], [-0.0, 3.24, 14.38], [-7.39, 6.49, 14.38], [-7.39, 8.46, 14.38], [1.48, 4.51, 14.38], [0.0, 0.0, 15.65], [-0.0, 3.24, 16.36], [0.0, 0.0, 17.63], [1.48, 3.24, 17.63], [1.48, 5.22, 17.63], [-7.39, 7.76, 17.63], [-0.0, 3.24, 18.9], [0.0, 0.0, 19.6], [-0.01, 3.31, 20.87], [-7.39, 6.58, 20.76], [-7.4, 8.45, 20.86], [1.48, 4.54, 20.88], [-0.0, 0.01, 22.14], [0.0, 3.22, 22.8], [-5.92, 12.96, 23.92], [-7.4, 9.7, 24.13], [1.48, 5.24, 24.23], [-7.4, 7.69, 24.27], [-0.01, 3.23, 25.28], [0.01, 6.48, 6.62], [-2.95, 3.24, 8.08], [1.5, 6.49, 7.69], [-1.47, 2.03, 7.75], [-1.47, 4.46, 7.76], [0.0, 6.49, 9.16], [-2.96, 3.24, 9.88], [0.01, 6.49, 11.01], [-1.48, 3.24, 11.23], [-1.48, 5.19, 11.12], [-1.48, 1.3, 11.12], [-2.96, 3.24, 12.41], [-0.0, 6.49, 13.11], [-2.96, 3.24, 14.38], [1.48, 6.49, 14.38], [-1.48, 1.97, 14.38], [-1.48, 4.51, 14.38], [-0.0, 6.49, 15.65], [-2.96, 3.24, 16.36], [-0.0, 6.49, 17.63], [-1.48, 3.24, 17.63], [-1.48, 5.22, 17.63], [-1.48, 1.27, 17.63], [-2.96, 3.24, 18.9], [-0.0, 6.49, 19.6], [-2.97, 3.3, 20.89], [1.47, 6.57, 20.76], [-1.48, 1.96, 20.86], [-1.49, 4.54, 20.89], [-0.01, 6.51, 22.15], [-2.98, 3.2, 22.83], [0.02, 6.47, 23.95], [-1.5, 3.25, 24.14], [-1.48, 5.23, 24.21], [-1.48, 1.21, 24.26], [-2.94, 3.23, 25.35], [2.34, 6.81, 41.38], [0.19, 5.01, 41.38], [-0.89, 2.82, 40.07], [-0.05, 7.48, 40.08], [1.84, 5.26, 40.06], [-1.31, 5.7, 40.05], [0.22, 5.07, 38.65], [2.4, 6.79, 38.64], [-2.24, 2.16, 37.56], [-1.46, 6.93, 37.56], [-1.12, 4.39, 36.17], [0.97, 6.26, 36.17], [-0.89, 8.47, 36.17], [-0.69, 1.52, 36.17], [-1.46, 6.94, 34.78], [-2.24, 2.18, 34.78], [2.4, 6.81, 33.66], [0.22, 5.08, 33.66], [-0.89, 2.87, 32.27], [-0.03, 7.49, 32.27], [1.83, 5.27, 32.27], [-1.32, 5.74, 32.27], [0.21, 5.11, 30.89], [2.4, 6.82, 30.89], [-2.25, 2.2, 29.81], [-1.47, 6.96, 29.73], [-1.14, 4.47, 28.41], [0.97, 6.28, 28.38], [-0.9, 8.51, 28.39], [-0.7, 1.5, 28.46], [-1.43, 6.98, 26.95], [-2.22, 2.23, 27.12], [-2.59, 4.65, 41.38], [-1.78, 9.34, 41.38], [-2.87, 7.15, 40.07], [-4.98, 5.31, 40.08], [-3.09, 3.09, 40.06], [-3.28, 10.03, 40.05], [-1.75, 9.4, 38.65], [-2.53, 4.63, 38.64], [-4.21, 6.48, 37.56], [-6.39, 4.76, 37.56], [-3.1, 8.71, 36.17], [-3.96, 4.09, 36.17], [-5.82, 6.3, 36.17], [-2.67, 5.84, 36.17], [-6.38, 4.77, 34.78], [-4.21, 6.5, 34.78], [-2.53, 4.64, 33.66], [-1.75, 9.4, 33.66], [-2.87, 7.19, 32.27], [-4.96, 5.32, 32.27], [-3.1, 3.11, 32.27], [-3.29, 10.07, 32.27], [-1.75, 9.41, 30.88], [-2.55, 4.68, 30.9], [-4.21, 6.52, 29.73], [-6.37, 4.79, 29.79], [-3.09, 8.76, 28.39], [-3.94, 4.14, 28.37], [-5.82, 6.3, 28.31], [-2.68, 5.92, 28.28], [-6.31, 4.75, 27.04], [-4.19, 6.62, 26.96], [-4.56, 8.98, 41.38], [-6.71, 7.18, 41.38], [-4.84, 11.47, 40.07], [-6.95, 9.64, 40.08], [-5.06, 7.42, 40.06], [-8.21, 7.87, 40.05], [-6.68, 7.24, 38.65], [-4.5, 8.95, 38.64], [-6.18, 10.81, 37.56], [0.51, 2.6, 37.56], [-8.02, 6.55, 36.17], [-5.93, 8.42, 36.17], [1.08, 4.14, 36.17], [-4.64, 10.17, 36.17], [0.52, 2.61, 34.78], [-6.18, 10.83, 34.78], [-4.5, 8.97, 33.66], [-6.68, 7.24, 33.66], [-4.84, 11.52, 32.27], [-6.93, 9.65, 32.27], [-5.07, 7.43, 32.27], [-8.22, 7.9, 32.27], [-6.67, 7.25, 30.9], [-4.5, 8.97, 30.89], [-6.17, 10.84, 29.82], [0.52, 2.62, 29.83], [-8.01, 6.55, 28.39], [-5.9, 8.41, 28.42], [1.05, 4.19, 28.48], [-4.64, 10.21, 28.44], [0.53, 2.61, 27.19], [-6.17, 10.85, 27.12]], "relaxed_positions_A": [[-5.9, 6.48, 6.62], [-5.91, 9.73, 8.08], [-4.42, 6.49, 7.69], [-4.43, 8.51, 7.75], [-4.43, 10.95, 7.76], [-5.91, 6.49, 9.16], [-5.91, 9.73, 9.88], [-5.9, 6.49, 11.01], [-4.44, 9.73, 11.23], [-4.44, 11.67, 11.12], [-4.44, 7.79, 11.12], [-5.91, 9.73, 12.41], [-5.91, 6.49, 13.11], [-5.91, 9.73, 14.38], [-4.44, 6.49, 14.38], [-4.44, 8.46, 14.38], [-4.44, 11.0, 14.38], [-5.91, 6.49, 15.65], [-5.91, 9.73, 16.36], [-5.91, 6.49, 17.63], [-4.44, 9.73, 17.63], [-4.44, 11.71, 17.63], [-4.44, 7.76, 17.63], [-5.91, 9.73, 18.9], [-5.91, 6.49, 19.6], [-5.91, 9.74, 20.91], [-4.43, 6.5, 20.82], [-4.43, 8.45, 20.86], [-4.43, 11.02, 20.9], [-5.91, 6.51, 22.18], [-5.9, 9.69, 22.82], [-5.93, 6.46, 23.99], [-4.42, 9.68, 24.24], [-4.44, 11.73, 24.24], [-4.44, 7.68, 24.4], [-5.92, 9.75, 25.34], [-2.95, 6.48, 6.62], [-2.95, 9.73, 8.08], [-1.46, 6.49, 7.69], [-1.47, 8.51, 7.75], [-4.43, 4.46, 7.76], [-2.96, 6.49, 9.16], [-2.96, 9.73, 9.88], [-2.95, 6.49, 11.01], [-1.48, 9.73, 11.23], [-4.44, 5.19, 11.12], [-1.48, 7.79, 11.12], [-2.96, 9.73, 12.41], [-2.96, 6.49, 13.11], [-2.96, 9.73, 14.38], [-1.48, 6.49, 14.38], [-1.48, 8.46, 14.38], [-4.44, 4.51, 14.38], [-2.96, 6.49, 15.65], [-2.96, 9.73, 16.36], [-2.96, 6.49, 17.63], [-1.48, 9.73, 17.63], [-4.44, 5.22, 17.63], [-1.48, 7.76, 17.63], [-2.96, 9.73, 18.9], [-2.96, 6.49, 19.6], [-2.96, 9.73, 20.93], [-1.49, 6.49, 20.82], [-1.48, 8.44, 20.86], [-4.44, 4.53, 20.9], [-2.96, 6.52, 22.2], [-2.95, 9.65, 22.86], [-2.95, 6.45, 24.02], [-1.48, 9.71, 24.26], [-4.43, 5.23, 24.24], [-1.47, 7.68, 24.42], [-2.96, 9.79, 25.4], [-8.86, 6.48, 6.62], [0.0, 3.24, 8.08], [-7.38, 6.49, 7.69], [-7.39, 8.51, 7.75], [1.48, 4.46, 7.76], [0.0, 0.0, 9.16], [0.0, 3.24, 9.88], [-8.86, 6.49, 11.01], [1.48, 3.24, 11.23], [1.48, 5.19, 11.12], [-7.39, 7.79, 11.12], [0.0, 3.24, 12.41], [0.0, 0.0, 13.11], [0.0, 3.24, 14.38], [-7.39, 6.49, 14.38], [-7.39, 8.46, 14.38], [1.48, 4.51, 14.38], [0.0, 0.0, 15.65], [0.0, 3.24, 16.36], [0.0, 0.0, 17.63], [1.48, 3.24, 17.63], [1.48, 5.22, 17.63], [-7.39, 7.76, 17.63], [0.0, 3.24, 18.9], [0.0, 0.0, 19.6], [-0.0, 3.25, 20.9], [-7.38, 6.5, 20.8], [-7.39, 8.44, 20.86], [1.48, 4.53, 20.88], [0.0, 0.01, 22.17], [0.01, 3.23, 22.8], [-5.91, 12.96, 23.96], [-7.38, 9.71, 24.15], [1.49, 5.24, 24.26], [-7.39, 7.7, 24.28], [0.0, 3.25, 25.29], [0.01, 6.48, 6.62], [-2.95, 3.24, 8.08], [1.5, 6.49, 7.69], [-1.47, 2.03, 7.75], [-1.47, 4.46, 7.76], [0.0, 6.49, 9.16], [-2.96, 3.24, 9.88], [0.01, 6.49, 11.01], [-1.48, 3.24, 11.23], [-1.48, 5.19, 11.12], [-1.48, 1.3, 11.12], [-2.96, 3.24, 12.41], [0.0, 6.49, 13.11], [-2.96, 3.24, 14.38], [1.48, 6.49, 14.38], [-1.48, 1.97, 14.38], [-1.48, 4.51, 14.38], [0.0, 6.49, 15.65], [-2.96, 3.24, 16.36], [0.0, 6.49, 17.63], [-1.48, 3.24, 17.63], [-1.48, 5.22, 17.63], [-1.48, 1.27, 17.63], [-2.96, 3.24, 18.9], [0.0, 6.49, 19.6], [-2.96, 3.24, 20.92], [1.47, 6.49, 20.8], [-1.48, 1.96, 20.87], [-1.49, 4.53, 20.89], [-0.01, 6.51, 22.18], [-2.98, 3.21, 22.84], [0.03, 6.48, 23.99], [-1.48, 3.25, 24.17], [-1.47, 5.24, 24.25], [-1.47, 1.22, 24.27], [-2.94, 3.23, 25.36], [2.36, 6.83, 41.39], [0.21, 5.03, 41.39], [-0.87, 2.84, 40.08], [-0.03, 7.49, 40.1], [1.86, 5.27, 40.08], [-1.29, 5.72, 40.07], [0.25, 5.09, 38.66], [2.42, 6.8, 38.66], [-2.21, 2.17, 37.58], [-1.43, 6.94, 37.57], [-1.1, 4.4, 36.19], [0.99, 6.27, 36.19], [-0.87, 8.48, 36.19], [-0.67, 1.53, 36.19], [-1.43, 6.95, 34.8], [-2.21, 2.19, 34.8], [2.42, 6.82, 33.68], [0.24, 5.09, 33.68], [-0.87, 2.88, 32.29], [-0.01, 7.5, 32.29], [1.85, 5.28, 32.29], [-1.3, 5.75, 32.29], [0.21, 5.1, 30.91], [2.39, 6.84, 30.91], [-2.25, 2.22, 29.82], [-1.46, 6.96, 29.74], [-1.17, 4.47, 28.45], [0.94, 6.29, 28.41], [-0.94, 8.54, 28.42], [-0.72, 1.49, 28.52], [-1.46, 6.98, 26.94], [-2.26, 2.22, 27.13], [-2.57, 4.66, 41.39], [-1.76, 9.35, 41.39], [-2.84, 7.16, 40.08], [-4.95, 5.32, 40.1], [-3.07, 3.1, 40.08], [-3.26, 10.04, 40.07], [-1.73, 9.41, 38.66], [-2.51, 4.64, 38.66], [-4.19, 6.49, 37.58], [-6.36, 4.78, 37.57], [-3.07, 8.72, 36.19], [-3.93, 4.11, 36.19], [-5.8, 6.32, 36.19], [-2.64, 5.85, 36.19], [-6.36, 4.78, 34.8], [-4.18, 6.51, 34.8], [-2.51, 4.66, 33.68], [-1.73, 9.41, 33.68], [-2.84, 7.21, 32.29], [-4.94, 5.33, 32.29], [-3.08, 3.12, 32.29], [-3.27, 10.08, 32.29], [-1.75, 9.41, 30.91], [-2.55, 4.69, 30.91], [-4.21, 6.53, 29.74], [-6.36, 4.8, 29.8], [-3.11, 8.75, 28.42], [-3.97, 4.17, 28.4], [-5.84, 6.32, 28.33], [-2.7, 5.93, 28.29], [-6.33, 4.75, 27.04], [-4.22, 6.65, 26.95], [-4.54, 8.99, 41.39], [-6.69, 7.19, 41.39], [-4.81, 11.49, 40.08], [-6.93, 9.65, 40.1], [-5.04, 7.43, 40.08], [-8.19, 7.88, 40.07], [-6.65, 7.25, 38.66], [-4.48, 8.96, 38.66], [-6.16, 10.82, 37.58], [0.54, 2.61, 37.57], [-8.0, 6.56, 36.19], [-5.91, 8.43, 36.19], [1.1, 4.15, 36.19], [-4.62, 10.18, 36.19], [0.54, 2.62, 34.8], [-6.16, 10.84, 34.8], [-4.48, 8.98, 33.68], [-6.66, 7.25, 33.68], [-4.81, 11.53, 32.29], [-6.91, 9.66, 32.29], [-5.05, 7.45, 32.29], [-8.2, 7.91, 32.29], [-6.67, 7.24, 30.92], [-4.5, 8.98, 30.91], [-6.17, 10.86, 29.83], [0.54, 2.63, 29.85], [-8.02, 6.54, 28.41], [-5.94, 8.41, 28.46], [1.01, 4.21, 28.52], [-4.67, 10.2, 28.47], [0.49, 2.58, 27.2], [-6.22, 10.84, 27.14]], "largest_force_eV_per_A": 0.026}, "notes_on_the_results": {"warnings": ["The Fermi level has reached r²SCAN's own conduction band, whose carriers hold it back, so the barriers are less sure. The edges are read just behind the relaxed atoms."]}, "run_times": ["structure search with the learned potential PET-MAD and D3 (240 atoms): 590 s on 16 vCPUs (AMD EPYC).", "r²SCAN+rVV10 potentials and edges of a bulk crystal in our DFT code (6 atoms): 4 s on 16 vCPUs (AMD EPYC).", "HSE06 band edges of a bulk crystal in our DFT code (6 atoms): 6 s on 16 vCPUs (AMD EPYC).", "r²SCAN+rVV10 relaxation of a slab in our DFT code, 3 runs (96 to 240 atoms): 94 to 1,390 s each on 16 vCPUs (AMD EPYC, Intel Xeon).", "r²SCAN+rVV10 single point of a slab in our DFT code (240 atoms): 1,011 s on 60 vCPUs (Intel Xeon).", "r²SCAN+rVV10 single point of a slab in our DFT code, 2 runs (96 to 144 atoms): 181 to 337 s each on 16 vCPUs (AMD EPYC, Intel Xeon)."]}